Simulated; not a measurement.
{"material": "Pnnm CuSe₂(010) on P6₃mc CdSe(10-10)", "family": "metals on semiconductors and insulators", "design": {"substrate": "CdSe", "film": "CuSe2", "fit": 1}, "method": "One abrupt interface between two stoichiometric slabs in vacuum, at 0 K, with the film strained to the substrate. Indices are on the axes of each space group's standard setting. Each crystal was relaxed beforehand in r²SCAN+rVV10 in VASP. The learned potential PET-MAD ranked its faces and endings, and with D3 chose the arrangement, and but for magnetic metals and some other magnets set the film's thinning and inner displacements and each slab's far face, which DFT holds as they are. r²SCAN+rVV10 in our DFT code (PAW, 480 eV, dipole correction) relaxed up to 6 Å on each side of the interface, and the same atoms of each slab alone, for up to three pairs of endings. The values are those of the pair with the highest work of separation less the cost of its two cuts, which is the potential's less what the bare slabs gain in DFT. Band edges are those of the unstrained bulk crystals in HSE06, plus any spin–orbit shift from r²SCAN in VASP, lined up by the atoms' potentials in each slab's middle, and followed to the interface along any field there.", "check_against_measurements": {"summary": "The barriers were compared with published measurements on 249 pairs, whatever face was measured and with a pair's two barriers related by its measured gap, and were 0.45 eV off for electrons and 0.53 for holes (root mean square), with the largest misses on wide gaps. Their differences between two substrates under one metal beat predicting none, though for electrons only narrowly without the gaps of over 5 eV, but those between two metals on one substrate didn't: they were 0.44 eV off against 0.38, though 70% of those measured at 0.2 eV or more had the right sign. The works were compared with those of 62 pairs, mostly from liquid drops on ceramics or glass and then raised by 28% (the median by which the solid metals' calculated surface energies exceed their liquids' measured surface tensions), and were 0.76 J/m² too high on average, most of all on nitrides, SiC and diamond, and their differences were worse than predicting none (1.04 against 0.54 J/m²). The dipole is unchecked. Where two metals' barriers were calculated to differ by 0.65 eV or more, the measured difference was typically a third of that, so a ranking of metals is the calculation's, and may not hold in real contacts. The 25 electron barriers that were calculated at 0.6 eV or less, with 1.5 eV or more for holes, were 0.5 eV too low on average. About a fifth of the library was added after this comparison: most of its magnets, ordered alloys and semimetals, every crystal of over 24 atoms, and those with Pr, Nd or a noble gas. Eleven electron barriers with those metals, seven of them Cr's, were then 0.77 eV off, or 0.43 without Cr on BN, which was 2.2 eV too low. Three more were stopped unfinished.", "properties": {"electron barrier": {"bar": "missed, with an error in a change of substrate of 0.63 eV, against a bar of 0.40 and 1.31 for predicting no change", "least_change_taken_as_resolved": "0.65 eV"}, "hole barrier": {"bar": "missed, with an error in a change of substrate of 0.80 eV, against a bar of 0.40 and 1.71 for predicting no change", "least_change_taken_as_resolved": "0.8 eV"}}, "failed": {"a barrier's change between two metals on one substrate": "an error of 0.44 eV, against a bar of 0.40 and 0.38 for predicting no change", "work of separation": "an error in a change of 1.04 J/m², against a bar of 0.45 and 0.54 for predicting no change"}}, "known_limit": "Against measurements of liquid metals on crystals with a gap, this method's works of separation did worse than predicting no change. They are those of ideal, clean faces, and can be many times the measured ones, above all on diamond, SiC and nitrides.", "warnings": ["Nothing tests how far the two crystals would react in time, or whether this interface could be grown. Other faces, endings or oxygen contents can give very different values."], "substrate": {"formula": "CdSe", "space_group": "P6_3mc", "lattice_lengths_A": [4.328, 4.328, 7.049], "face": "(10-10)", "cells_in_the_ending": 1, "outer_planes_before_relaxing": "CdSe, CdSe at 1.2 Å", "on_the_relaxed_bare_face": "each element's outermost atom lies at a depth of 0.0 Å for Se and 0.8 Å for Cd", "hse06_gap_eV": 1.46, "r2scan_rvv10_gap_without_spin_orbit_coupling_eV": 1.08, "spin_orbit_coupling_included": true, "bare_ionisation_energy_eV": 6.23, "bare_electron_affinity_eV": 4.77}, "film": {"formula": "CuSe2", "space_group": "Pnnm", "lattice_lengths_A": [5.006, 6.195, 3.737], "face": "(010)", "cells_in_the_ending": 1, "outer_planes_before_relaxing": "Se, Cu at 0.7 Å, Se at 1.4 Å", "on_the_relaxed_bare_face": "each element's outermost atom lies at a depth of 0.0 Å for Se and 0.9 Å for Cu", "note": "The lattice lengths are the unstrained crystal's, and the bare levels the strained film's.", "bare_work_function_eV": 5.24}, "fit": "8 cells of CuSe₂(010) on 5 of CdSe(10-10), with [20-1] along [2-423], in 152.5 Å² and 216 atoms; the film is strained by +4.5% and −2.4% in the plane and −1.1% along its normal", "values": {"electron_barrier_eV": 0.61, "hole_barrier_eV": 0.85, "work_of_separation_J_per_m2": 0.32, "shortest_distance_across_A": 2.75, "interface_dipole_eV": -0.14}, "standard_errors": {}, "definitions": {"electron_barrier_eV": "The substrate's conduction edge less the Fermi level.", "hole_barrier_eV": "The Fermi level less the substrate's valence edge.", "work_of_separation_J_per_m2": "The energy to part the interface into two relaxed slabs, with the film still strained.", "shortest_distance_across_A": "The shortest distance between an atom of the substrate and one of the film.", "interface_dipole_eV": "How far joining raises the film's levels against the substrate's, from where a common vacuum level puts them."}, "search": ["the learned potential PET-MAD, with D3's dispersion, relaxed 32 placings, and has a work of separation of 0.33 J/m² for this one", "CdSe ends, before relaxing and in one cell of its face, in CdSe, CdSe at 1.2 Å", "CuSe₂ ends, before relaxing and in one cell of its face, in Se, Cu at 0.7 Å, Se at 1.4 Å"], "other_endings": [], "bonding": "shortest distance across 2.75 Å (Se–Se, the film's atom first); contacts within 1.17 times their covalent radii and 0.7 Å of both atoms' shortest: Se–Se 0.7 per nm² at 2.75 Å, Se–Cd 2.6 per nm² at 2.76–2.90 Å", "structure": {"cell_A": [[-8.657, 7.049, 0.0], [-4.328, -14.097, 0.0], [0.0, 0.0, 48.0]], "symbols": "Cd Se Cd Se Cd Se Cd Se Cd Se Cd Se Cd Se Cd Se Cd Se Cd Se Cd Se Cd Se Cd Se Cd Se Cd Se Cd Se Cd Se Cd Se Cd Se Cd Se Cd Se Cd Se Cd Se Cd Se Cd Se Cd Se Cd Se Cd Se Cd Se Cd Se Cd Se Cd Se Cd Se Cd Se Cd Se Cd Se Cd Se Cd Se Cd Se Cd Se Cd Se Cd Se Cd Se Cd Se Cd Se Cd Se Cd Se Cd Se Cd Se Cd Se Cd Se Cd Se Cd Se Cd Se Cd Se Cd Se Cd Se Cd Se Cd Se Cd Se Se Cu Se Se Cu Se Se Cu Se Se Cu Se Se Cu Se Se Cu Se Se Cu Se Se Cu Se Se Cu Se Se Cu Se Se Cu Se Se Cu Se Se Cu Se Se Cu Se Se Cu Se Se Cu Se Se Cu Se Se Cu Se Se Cu Se Se Cu Se Se Cu Se Se Cu Se Se Cu Se Se Cu Se Se Cu Se Se Cu Se Se Cu Se Se Cu Se Se Cu Se Se Cu Se Se Cu Se Se Cu Se", "substrate_atoms": 120, "positions_from_the_learned_potential_A": [[-6.49, -0.51, 8.17], [-6.49, -2.89, 7.34], [-8.66, -3.52, 8.68], [-8.66, -6.24, 8.8], [-4.33, -0.05, 11.32], [-4.33, -2.7, 11.24], [-6.49, -3.53, 12.52], [-6.49, -6.18, 12.52], [-6.49, -0.0, 15.01], [-6.49, -2.65, 15.01], [-8.66, -3.53, 16.26], [-8.66, -6.18, 16.26], [-4.33, -0.0, 18.76], [-4.33, -2.65, 18.76], [-6.49, -3.53, 20.01], [-6.49, -6.18, 20.01], [-6.49, -0.0, 22.51], [-6.49, -2.65, 22.51], [-8.66, -3.49, 23.8], [-8.66, -6.14, 23.69], [-4.25, 0.08, 26.37], [-4.2, -2.62, 26.3], [-6.38, -3.59, 27.37], [-6.45, -6.22, 27.38], [-10.82, -7.56, 8.17], [-6.49, 4.15, 7.34], [-8.66, 3.52, 8.68], [-8.66, 0.8, 8.8], [-8.66, -7.09, 11.32], [-8.66, -9.74, 11.24], [-6.49, 3.52, 12.52], [-6.49, 0.87, 12.52], [-10.82, -7.05, 15.01], [-6.49, 4.39, 15.01], [-8.66, 3.52, 16.26], [-8.66, 0.87, 16.26], [-8.66, -7.05, 18.76], [-8.66, -9.7, 18.76], [-6.49, 3.52, 20.01], [-6.49, 0.87, 20.01], [-10.82, -7.05, 22.51], [-6.49, 4.39, 22.51], [-8.67, 3.54, 23.74], [-8.65, 0.88, 23.71], [-8.68, -6.97, 26.17], [-8.67, -9.68, 26.13], [-6.52, 3.22, 26.86], [-6.56, 0.76, 27.48], [-2.16, -0.51, 8.17], [-2.16, -2.89, 7.34], [-4.33, -3.52, 8.68], [-4.33, -6.24, 8.8], [-8.66, 7.0, 11.32], [-8.66, 4.35, 11.24], [-2.16, -3.53, 12.52], [-2.16, -6.18, 12.52], [-2.16, -0.0, 15.01], [-2.16, -2.65, 15.01], [-4.33, -3.53, 16.26], [-4.33, -6.18, 16.26], [-8.66, 7.05, 18.76], [-8.66, 4.39, 18.76], [-2.16, -3.53, 20.01], [-2.16, -6.18, 20.01], [-2.16, -0.0, 22.51], [-2.16, -2.65, 22.51], [-4.33, -3.48, 23.8], [-4.34, -6.15, 23.7], [-4.29, -13.9, 26.34], [-8.66, 4.51, 26.21], [-2.02, -3.81, 27.24], [-2.21, -6.36, 27.32], [-6.49, -7.56, 8.17], [-6.49, -9.94, 7.34], [-4.33, 3.52, 8.68], [-4.33, 0.8, 8.8], [-4.33, -7.09, 11.32], [-4.33, -9.74, 11.24], [-6.49, -10.57, 12.52], [-2.16, 0.87, 12.52], [-6.49, -7.05, 15.01], [-6.49, -9.7, 15.01], [-4.33, 3.52, 16.26], [-4.33, 0.87, 16.26], [-4.33, -7.05, 18.76], [-4.33, -9.7, 18.76], [-6.49, -10.57, 20.01], [-2.16, 0.87, 20.01], [-6.49, -7.05, 22.51], [-6.49, -9.7, 22.51], [-4.32, 3.45, 23.67], [-4.32, 0.82, 23.79], [-4.34, -7.18, 26.12], [-4.46, -9.82, 26.35], [-6.73, -10.76, 27.52], [-2.11, 0.78, 27.73], [-10.82, -0.51, 8.17], [-10.82, -2.89, 7.34], [-4.33, -10.57, 8.68], [-4.33, -13.29, 8.8], [-8.66, -0.05, 11.32], [-8.66, -2.7, 11.24], [-10.82, -3.53, 12.52], [-10.82, -6.18, 12.52], [-10.82, -0.0, 15.01], [-10.82, -2.65, 15.01], [-4.33, -10.57, 16.26], [-4.33, -13.23, 16.26], [-8.66, -0.0, 18.76], [-8.66, -2.65, 18.76], [-10.82, -3.53, 20.01], [-10.82, -6.18, 20.01], [-10.82, -0.0, 22.51], [-10.82, -2.65, 22.51], [-4.34, -10.58, 23.79], [-4.32, -13.23, 23.77], [-8.67, -0.07, 26.17], [-8.69, -2.74, 26.36], [-10.91, -3.86, 27.34], [-10.71, -6.42, 27.65], [-10.15, -6.86, 40.66], [-10.94, -4.63, 39.74], [-4.48, -12.84, 39.41], [-10.07, -4.96, 37.5], [-5.28, -12.56, 36.89], [-11.87, -4.3, 36.15], [-9.96, -6.96, 34.47], [-10.96, -4.61, 33.76], [-4.38, -12.88, 33.12], [-10.17, -4.81, 31.27], [-5.24, -12.56, 30.83], [-12.04, -4.05, 29.99], [-5.28, -8.63, 40.66], [-6.07, -6.39, 39.74], [-8.26, -7.55, 39.41], [-5.2, -6.72, 37.5], [-9.06, -7.27, 36.89], [-7.0, -6.06, 36.15], [-5.13, -8.69, 34.5], [-6.09, -6.41, 33.75], [-8.2, -7.62, 33.07], [-5.3, -6.72, 31.22], [-9.25, -7.12, 30.95], [-7.3, -6.0, 30.07], [-9.06, -3.34, 40.66], [-9.86, -1.1, 39.74], [-3.39, -9.31, 39.41], [-8.99, -1.44, 37.5], [-4.19, -9.04, 36.89], [-10.78, -0.77, 36.15], [-8.87, -3.43, 34.5], [-9.88, -1.08, 33.79], [-3.32, -9.33, 33.16], [-9.1, -1.34, 31.35], [-4.24, -8.97, 30.94], [-10.96, -0.68, 30.04], [-4.2, -5.1, 40.66], [-4.99, -2.86, 39.74], [-7.18, -4.03, 39.41], [-4.12, -3.2, 37.5], [-7.98, -3.75, 36.89], [-5.91, -2.53, 36.15], [-4.02, -5.15, 34.47], [-5.01, -2.86, 33.73], [-7.08, -4.1, 33.13], [-4.21, -3.15, 31.06], [-8.07, -3.67, 30.95], [-6.24, -2.45, 29.91], [-7.98, 0.19, 40.66], [-8.78, 2.42, 39.74], [-2.31, -5.79, 39.41], [-7.91, 2.09, 37.5], [-3.11, -5.51, 36.89], [-9.7, 2.75, 36.15], [-7.8, 0.13, 34.47], [-8.79, 2.44, 33.69], [-2.23, -5.81, 33.11], [-7.95, 2.2, 31.06], [-3.17, -5.48, 30.89], [-1.37, -4.05, 30.03], [-3.11, -1.58, 40.66], [-3.91, 0.66, 39.74], [-6.1, -0.5, 39.41], [-3.04, 0.32, 37.5], [-6.9, -0.23, 36.89], [-4.83, 0.99, 36.15], [-2.95, -1.69, 34.49], [-3.95, 0.67, 33.79], [-6.03, -0.57, 33.1], [-3.11, 0.39, 31.42], [-6.97, -0.12, 30.88], [-4.94, 0.96, 30.03], [-6.9, 3.71, 40.66], [-7.7, 5.95, 39.74], [-1.23, -2.27, 39.41], [-11.15, -8.49, 37.5], [-2.03, -1.99, 36.89], [-8.62, 6.28, 36.15], [-6.74, 3.63, 34.46], [-7.72, 5.96, 33.74], [-1.15, -2.3, 33.13], [-6.93, 5.64, 31.25], [-2.08, -1.84, 30.89], [-8.79, 6.39, 29.95], [-6.36, -12.15, 40.66], [-7.15, -9.91, 39.74], [-5.02, 3.02, 39.41], [-6.28, -10.25, 37.5], [-5.82, 3.3, 36.89], [-8.08, -9.58, 36.15], [-6.17, -12.23, 34.5], [-7.19, -9.93, 33.75], [-4.95, 2.98, 33.09], [-6.33, -10.29, 31.31], [-5.73, 3.25, 30.79], [-8.07, -9.69, 29.82]], "relaxed_positions_A": [[-6.49, -0.51, 8.17], [-6.49, -2.89, 7.34], [-8.66, -3.52, 8.68], [-8.66, -6.24, 8.8], [-4.33, -0.05, 11.32], [-4.33, -2.7, 11.24], [-6.49, -3.53, 12.52], [-6.49, -6.18, 12.52], [-6.49, -0.0, 15.01], [-6.49, -2.65, 15.01], [-8.66, -3.53, 16.26], [-8.66, -6.18, 16.26], [-4.33, -0.0, 18.76], [-4.33, -2.65, 18.76], [-6.49, -3.53, 20.01], [-6.49, -6.18, 20.01], [-6.49, -0.0, 22.51], [-6.49, -2.65, 22.51], [-8.66, -3.49, 23.8], [-8.65, -6.14, 23.69], [-4.27, 0.08, 26.38], [-4.2, -2.6, 26.28], [-6.39, -3.54, 27.38], [-6.49, -6.18, 27.42], [-10.82, -7.56, 8.17], [-6.49, 4.15, 7.34], [-8.66, 3.52, 8.68], [-8.66, 0.8, 8.8], [-8.66, -7.09, 11.32], [-8.66, -9.74, 11.24], [-6.49, 3.52, 12.52], [-6.49, 0.87, 12.52], [-10.82, -7.05, 15.01], [-6.49, 4.39, 15.01], [-8.66, 3.52, 16.26], [-8.66, 0.87, 16.26], [-8.66, -7.05, 18.76], [-8.66, -9.7, 18.76], [-6.49, 3.52, 20.01], [-6.49, 0.87, 20.01], [-10.82, -7.05, 22.51], [-6.49, 4.39, 22.51], [-8.67, 3.54, 23.75], [-8.66, 0.89, 23.71], [-8.71, -6.99, 26.16], [-8.67, -9.68, 26.13], [-6.52, 3.24, 26.88], [-6.58, 0.76, 27.49], [-2.16, -0.51, 8.17], [-2.16, -2.89, 7.34], [-4.33, -3.52, 8.68], [-4.33, -6.24, 8.8], [-8.66, 7.0, 11.32], [-8.66, 4.35, 11.24], [-2.16, -3.53, 12.52], [-2.16, -6.18, 12.52], [-2.16, -0.0, 15.01], [-2.16, -2.65, 15.01], [-4.33, -3.53, 16.26], [-4.33, -6.18, 16.26], [-8.66, 7.05, 18.76], [-8.66, 4.39, 18.76], [-2.16, -3.53, 20.01], [-2.16, -6.18, 20.01], [-2.16, -0.0, 22.51], [-2.16, -2.65, 22.51], [-4.33, -3.49, 23.79], [-4.35, -6.16, 23.73], [-4.28, -13.91, 26.35], [-8.66, 4.51, 26.21], [-2.04, -3.79, 27.24], [-2.24, -6.35, 27.31], [-6.49, -7.56, 8.17], [-6.49, -9.94, 7.34], [-4.33, 3.52, 8.68], [-4.33, 0.8, 8.8], [-4.33, -7.09, 11.32], [-4.33, -9.74, 11.24], [-6.49, -10.57, 12.52], [-2.16, 0.87, 12.52], [-6.49, -7.05, 15.01], [-6.49, -9.7, 15.01], [-4.33, 3.52, 16.26], [-4.33, 0.87, 16.26], [-4.33, -7.05, 18.76], [-4.33, -9.7, 18.76], [-6.49, -10.57, 20.01], [-2.16, 0.87, 20.01], [-6.49, -7.05, 22.51], [-6.49, -9.7, 22.51], [-4.32, 3.44, 23.67], [-4.32, 0.81, 23.8], [-4.36, -7.21, 26.14], [-4.47, -9.84, 26.36], [-6.73, -10.77, 27.55], [-2.11, 0.76, 27.75], [-10.82, -0.51, 8.17], [-10.82, -2.89, 7.34], [-4.33, -10.57, 8.68], [-4.33, -13.29, 8.8], [-8.66, -0.05, 11.32], [-8.66, -2.7, 11.24], [-10.82, -3.53, 12.52], [-10.82, -6.18, 12.52], [-10.82, -0.0, 15.01], [-10.82, -2.65, 15.01], [-4.33, -10.57, 16.26], [-4.33, -13.23, 16.26], [-8.66, -0.0, 18.76], [-8.66, -2.65, 18.76], [-10.82, -3.53, 20.01], [-10.82, -6.18, 20.01], [-10.82, -0.0, 22.51], [-10.82, -2.65, 22.51], [-4.34, -10.59, 23.78], [-4.32, -13.24, 23.78], [-8.69, -0.08, 26.17], [-8.71, -2.74, 26.37], [-10.91, -3.87, 27.36], [-10.71, -6.44, 27.66], [-10.14, -6.85, 40.63], [-10.94, -4.62, 39.7], [-4.47, -12.83, 39.37], [-10.06, -4.95, 37.46], [-5.27, -12.55, 36.85], [-11.86, -4.28, 36.11], [-9.95, -6.95, 34.44], [-10.95, -4.61, 33.75], [-4.36, -12.88, 33.11], [-10.17, -4.78, 31.27], [-5.26, -12.56, 30.83], [-12.06, -4.04, 29.97], [-5.27, -8.61, 40.63], [-6.07, -6.38, 39.7], [-8.26, -7.54, 39.37], [-5.19, -6.71, 37.46], [-9.06, -7.26, 36.85], [-6.99, -6.05, 36.11], [-5.13, -8.67, 34.49], [-6.07, -6.42, 33.73], [-8.19, -7.61, 33.03], [-5.26, -6.72, 31.17], [-9.3, -7.08, 30.94], [-7.32, -6.03, 30.04], [-9.06, -3.33, 40.63], [-9.85, -1.09, 39.7], [-3.39, -9.3, 39.37], [-8.98, -1.43, 37.46], [-4.19, -9.03, 36.85], [-10.78, -0.76, 36.11], [-8.86, -3.43, 34.47], [-9.87, -1.08, 33.8], [-3.31, -9.31, 33.16], [-9.09, -1.34, 31.39], [-4.22, -8.96, 30.92], [-10.92, -0.68, 30.04], [-4.19, -5.09, 40.63], [-4.98, -2.85, 39.7], [-7.18, -4.02, 39.37], [-4.11, -3.19, 37.46], [-7.98, -3.74, 36.85], [-5.91, -2.52, 36.11], [-4.02, -5.14, 34.44], [-5.0, -2.86, 33.71], [-7.06, -4.12, 33.1], [-4.2, -3.15, 31.02], [-8.01, -3.73, 30.92], [-6.25, -2.4, 29.89], [-7.98, 0.2, 40.63], [-8.77, 2.43, 39.7], [-2.31, -5.78, 39.37], [-7.9, 2.1, 37.46], [-3.11, -5.5, 36.85], [-9.7, 2.76, 36.11], [-7.79, 0.12, 34.46], [-8.77, 2.43, 33.69], [-2.22, -5.8, 33.1], [-7.92, 2.19, 31.06], [-3.14, -5.49, 30.86], [-1.35, -4.06, 30.05], [-3.11, -1.57, 40.63], [-3.9, 0.67, 39.7], [-6.09, -0.49, 39.37], [-3.03, 0.34, 37.46], [-6.89, -0.21, 36.85], [-4.83, 1.0, 36.11], [-2.94, -1.68, 34.47], [-3.93, 0.65, 33.79], [-6.01, -0.57, 33.09], [-3.1, 0.38, 31.43], [-6.98, -0.13, 30.86], [-4.94, 0.98, 30.05], [-6.89, 3.72, 40.63], [-7.69, 5.96, 39.7], [-1.22, -2.25, 39.37], [-11.15, -8.48, 37.46], [-2.02, -1.98, 36.85], [-8.61, 6.29, 36.11], [-6.73, 3.64, 34.44], [-7.71, 5.96, 33.73], [-1.14, -2.3, 33.12], [-6.94, 5.64, 31.26], [-2.08, -1.86, 30.87], [-8.8, 6.4, 29.95], [-6.35, -12.14, 40.63], [-7.15, -9.9, 39.7], [-5.01, 3.03, 39.37], [-6.28, -10.24, 37.46], [-5.81, 3.31, 36.85], [-8.07, -9.57, 36.11], [-6.16, -12.22, 34.48], [-7.18, -9.94, 33.74], [-4.94, 2.98, 33.08], [-6.31, -10.29, 31.33], [-5.7, 3.26, 30.78], [-8.05, -9.68, 29.81]], "largest_force_eV_per_A": 0.054}, "run_times": ["structure search with the learned potential PET-MAD and D3 (216 atoms): 265 s on 16 vCPUs (AMD EPYC).", "r²SCAN+rVV10 potentials and edges of a bulk crystal in our DFT code (4 atoms): 6 s on 16 vCPUs (AMD EPYC).", "HSE06 band edges of a bulk crystal in our DFT code (4 atoms): 26 s on 16 vCPUs (Intel Xeon).", "r²SCAN+rVV10 relaxation of a slab in our DFT code, 3 runs (96 to 216 atoms): 185 to 1,031 s each on 16 vCPUs (Intel Xeon).", "r²SCAN+rVV10 single point of a slab in our DFT code (216 atoms): 528 s on 60 vCPUs (AMD EPYC).", "r²SCAN+rVV10 single point of a slab in our DFT code, 2 runs (96 to 120 atoms): 180 to 376 s each on 16 vCPUs (Intel Xeon)."]}